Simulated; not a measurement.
{"formula": "La2ScSbO7", "space_group": "Imma", "property": "elastic stiffness", "method": {"name": "r²SCAN, from the stresses under strains of about 1% with the atoms relaxed, at 0 K", "program": "dft", "known_error": "In our tests of r²SCAN on semiconductors and insulators without moments, the bulk modulus was typically 6% from the measured one (167 crystals), and the shear modulus 4%, mostly too high (57)."}, "notes": ["The constants are the independent ones, in Voigt's notation, with x along a and y in the plane of a and b.", "The first three moduli are a polycrystal's, as Hill's means of Reuss's and Voigt's bounds, and they give the sound speeds and the Debye temperature. The hydrostatic bulk modulus is a single crystal's, in the limit of zero pressure. The minimum conductivity is Cahill's estimate of what vibrations alone would carry in the same solid fully disordered, at high temperature, and isn't the crystal's.", "An elastically stable crystal can still have unstable vibrations.", "The values leave out spin–orbit coupling.", "The remaining notes are on the crystal's structure and ground state.", "The gap in r²SCAN is typically 20 to 30% too narrow, by our tests."], "structure": {"cell": {"a": 7.535, "b": 7.59, "c": 10.664}, "sites": [["La", "4a", 0, 0, 0], ["La", "4c", 0.25, 0.25, 0.25], ["Sc", "4d", 0.25, 0.25, 0.75], ["Sb", "4b", 0, 0, 0.5], ["O", "4e", 0, 0.25, 0.1277], ["O", "4e", 0, 0.25, 0.4323], ["O", "4e", 0, 0.25, 0.8407], ["O", "16j", 0.1926, 0.0371, 0.6239]], "relaxed_in": "r²SCAN", "starting_structure": "a guess, made by putting other elements into another crystal's structure, and relaxing or resizing it with learned potentials"}, "values": {"bulk_modulus_GPa": 167, "shear_modulus_GPa": 87.4, "young_modulus_GPa": 223, "poisson_ratio": 0.28, "elastically_stable": true, "elastic_constants_GPa": {"C11": 274, "C12": 102, "C13": 113, "C22": 296, "C23": 117, "C33": 269, "C44": 95.5, "C55": 92.4, "C66": 81.3}, "density_g_per_cm3": 6.06, "hydrostatic_bulk_modulus_GPa": 167, "bulk_modulus_bounds_GPa": [167, 167], "shear_modulus_bounds_GPa": [87.1, 87.7], "universal_anisotropy_index": 0.04, "bulk_over_shear_modulus": 1.91, "young_moduli_along_x_y_z_GPa": [215, 233, 201], "linear_compressibilities_along_x_y_z_per_TPa": [2.14, 1.84, 2.02], "longitudinal_sound_speed_km_per_s": 6.84, "transverse_sound_speed_km_per_s": 3.8, "mean_sound_speed_km_per_s": 4.23, "debye_temperature_K": 524, "minimum_lattice_thermal_conductivity_W_per_m_K": 1.4}, "ground_state": {"method": "r²SCAN", "program": "dft", "energy_above_hull_meV_per_atom": 0, "magnetic_order": "none"}, "run_times": {"this_property": ["r²SCAN relaxation in a fixed cell for the elastic constants, 7 runs (22 atoms, 4×4×4 k-mesh): from 7 s (2 steps) to 40 s (4 steps) on 16 vCPUs, summing to 2.6 min."]}}